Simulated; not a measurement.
{"material": "F-43m BeTe(110) on P6₃mc InN(11-20)", "family": "junctions of semiconductors and insulators", "design": {"substrate": "InN", "film": "BeTe", "fit": 1}, "method": "One abrupt interface between two stoichiometric slabs in vacuum, at 0 K, with the film strained to the substrate. Indices are on the axes of each space group's standard setting. Each crystal was relaxed beforehand in r²SCAN+rVV10 in VASP. The learned potential PET-MAD ranked its faces and endings, and with D3 chose the arrangement, and but for magnetic metals and some other magnets set the film's thinning and inner displacements and each slab's far face, which DFT holds as they are. r²SCAN+rVV10 in our DFT code (PAW, 480 eV, dipole correction) relaxed up to 6 Å on each side of the interface, and the same atoms of each slab alone, for up to three pairs of endings. The values are those of the pair with the highest work of separation less the cost of its two cuts, which is the potential's less what the bare slabs gain in DFT. Band edges are those of the unstrained bulk crystals in HSE06, plus any spin–orbit shift from r²SCAN in VASP, lined up by the atoms' potentials in each slab's middle, and followed to the interface along any field there.", "check_against_measurements": {"summary": "The valence offsets were compared with published measurements on 103 pairs, whatever face was measured, and the conduction offsets on 40, many of them derived from measured gaps. They were 0.91 and 0.93 eV off (root mean square). Half of the valence offsets were within 0.38 eV, but 19 missed by over 1 eV, and the worst by 3.9 eV. Sorted afterwards, those with a face that is said to be made neutral by a partly filled plane, or with a warning of a field, did no better than predicting no change, and those with a gap of over 6 eV were about 1.2 eV off. The work and the dipole are unchecked. About a fifth of the library was added after this comparison: most of its magnets, ordered alloys and semimetals, every crystal of over 24 atoms, and those with Pr, Nd or a noble gas.", "properties": {"valence offset": {"bar": "missed, with a mean error in a change of 0.92 eV, against a bar of 0.35 and 1.76 for predicting no change", "least_change_taken_as_resolved": "0.95 eV"}, "conduction offset": {"bar": "missed, with a mean error in a change of 0.70 eV, against a bar of 0.35 and 1.42 for predicting no change", "least_change_taken_as_resolved": "0.95 eV"}}}, "known_limit": "Our DFT code often warns that a k-mesh, which is shifted off Γ, lacks the crystal's symmetry. For 107 bulk crystals with that warning, the HSE06 gaps were within 0.1 eV of VASP's. Its effect on the slabs is untested.", "warnings": ["Nothing tests how far the two crystals would react in time, or whether this interface could be grown. Other faces, endings or oxygen contents can give very different values."], "caution": "Some of these results are doubtful; see the notes after them.", "substrate": {"formula": "InN", "space_group": "P6_3mc", "lattice_lengths_A": [3.54, 3.54, 5.723], "face": "(11-20)", "cells_in_the_ending": 1, "outer_planes_before_relaxing": "In₂N₂, In₂N₂ at 1.8 Å", "on_the_relaxed_bare_face": "each element's outermost atom lies at a depth of 0.0 Å for N and 0.2 Å for In", "hse06_gap_eV": 0.68, "r2scan_rvv10_gap_without_spin_orbit_coupling_eV": 0.04, "spin_orbit_coupling_included": true, "bare_ionisation_energy_eV": 5.96, "bare_electron_affinity_eV": 5.27}, "film": {"formula": "BeTe", "space_group": "F-43m", "lattice_lengths_A": [5.645, 5.645, 5.645], "face": "(110)", "cells_in_the_ending": 1, "outer_planes_before_relaxing": "BeTe, BeTe at 2.0 Å", "on_the_relaxed_bare_face": "each element's outermost atom lies at a depth of 0.0 Å for Te and 0.6 Å for Be", "note": "The lattice lengths are the unstrained crystal's, and the bare levels the strained film's.", "hse06_gap_eV": 2.38, "r2scan_rvv10_gap_without_spin_orbit_coupling_eV": 2.3, "spin_orbit_coupling_included": true, "bare_ionisation_energy_eV": 5.51, "bare_electron_affinity_eV": 3.13}, "fit": "3 cells of BeTe(110) on 2 of InN(11-20), with [001] along [0001], in 70.2 Å² and 164 atoms; the film is strained by +2.4% and +1.4% in the plane and −0.6% along its normal", "values": {"valence_offset_eV": 0.43, "conduction_offset_eV": 2.13, "work_of_separation_J_per_m2": 1.28, "shortest_distance_across_A": 1.55, "interface_dipole_eV": -0.02, "alignment": "staggered (type II), with the lower conduction edge in InN and the higher valence edge in BeTe"}, "standard_errors": {"valence_offset_eV": 0.2, "conduction_offset_eV": 0.2, "interface_dipole_eV": 0.2}, "definitions": {"valence_offset_eV": "The film's valence edge less the substrate's.", "conduction_offset_eV": "The film's conduction edge less the substrate's.", "work_of_separation_J_per_m2": "The energy to part the interface into two relaxed slabs, with the film still strained.", "shortest_distance_across_A": "The shortest distance between an atom of the substrate and one of the film.", "interface_dipole_eV": "How far joining raises the film's levels against the substrate's, from where a common vacuum level puts them.", "standard_errors": "Rough allowances for tied endings, a field in a slab, charge in r²SCAN's bands or a semimetal's gap on the k-mesh. They aren't statistical, and leave out the method's own error."}, "search": ["the learned potential PET-MAD, with D3's dispersion, relaxed 32 placings, and has a work of separation of 1.32 J/m² for this one", "InN ends, before relaxing and in one cell of its face, in In₂N₂, In₂N₂ at 1.8 Å", "BeTe ends, before relaxing and in one cell of its face, in BeTe, BeTe at 2.0 Å"], "other_endings": [], "bonding": "shortest distance across 1.55 Å (Be–N, the film's atom first); contacts within 1.17 times their covalent radii and 0.7 Å of both atoms' shortest: Be–N 4.3 per nm² at 1.55–1.58 Å, Te–N 1.4 per nm² at 2.14 Å, Te–In 2.8 per nm² at 2.80–2.82 Å", "structure": {"cell_A": [[5.723, 0.0, 0.0], [0.0, 12.264, 0.0], [0.0, 0.0, 56.0]], "symbols": "In In N N In In N N In In N N In In N N In In N N In In N N In In N N In In N N In In N N In In N N In In N N In In N N In In N N In In N N In In N N In In N N In In N N In In N N In In N N In In N N In In N N In In N N In In N N In In N N In In N N In In N N Be Te Be Te Be Te Be Te Be Te Be Te Be Te Be Te Be Te Be Te Be Te Be Te Be Te Be Te Be Te Be Te Be Te Be Te Be Te Be Te Be Te Be Te Be Te Be Te Be Te Be Te Be Te Be Te Be Te Be Te", "substrate_atoms": 104, "positions_from_the_learned_potential_A": [[5.6, 3.88, 7.7], [2.74, 2.25, 7.7], [3.57, 4.13, 7.45], [0.71, 2.0, 7.45], [0.01, 0.99, 9.2], [2.87, 5.14, 9.2], [3.57, 1.03, 9.24], [0.71, 5.1, 9.24], [0.0, 4.08, 11.04], [2.87, 2.05, 11.04], [3.56, 4.1, 11.0], [0.7, 2.03, 11.0], [0.01, 1.02, 12.78], [2.87, 5.11, 12.78], [3.57, 1.02, 12.78], [0.7, 5.11, 12.78], [0.01, 4.09, 14.55], [2.87, 2.04, 14.55], [3.57, 4.09, 14.55], [0.7, 2.04, 14.55], [0.01, 1.02, 16.32], [2.87, 5.11, 16.32], [3.57, 1.02, 16.32], [0.7, 5.11, 16.32], [0.01, 4.09, 18.09], [2.87, 2.04, 18.09], [3.57, 4.09, 18.09], [0.7, 2.04, 18.09], [0.01, 1.02, 19.86], [2.87, 5.11, 19.86], [3.57, 1.02, 19.86], [0.7, 5.11, 19.86], [0.01, 4.09, 21.63], [2.87, 2.04, 21.63], [3.57, 4.09, 21.63], [0.7, 2.04, 21.63], [0.01, 1.02, 23.4], [2.87, 5.11, 23.4], [3.57, 1.02, 23.4], [0.7, 5.11, 23.4], [0.0, 4.07, 25.11], [2.87, 2.02, 25.16], [3.57, 4.05, 25.13], [0.7, 2.02, 25.25], [5.71, 0.96, 26.97], [2.86, 5.15, 26.8], [3.55, 0.98, 26.97], [0.7, 5.12, 26.95], [0.01, 3.88, 28.48], [2.85, 1.93, 28.74], [3.57, 4.03, 28.43], [0.69, 1.88, 28.9], [5.6, 10.01, 7.7], [2.74, 8.38, 7.7], [3.57, 10.26, 7.45], [0.71, 8.13, 7.45], [0.01, 7.13, 9.2], [2.87, 11.27, 9.2], [3.57, 7.16, 9.24], [0.71, 11.23, 9.24], [0.0, 10.21, 11.04], [2.87, 8.19, 11.04], [3.56, 10.23, 11.0], [0.7, 8.16, 11.0], [0.01, 7.15, 12.78], [2.87, 11.24, 12.78], [3.57, 7.15, 12.78], [0.7, 11.24, 12.78], [0.01, 10.22, 14.55], [2.87, 8.18, 14.55], [3.57, 10.22, 14.55], [0.7, 8.18, 14.55], [0.01, 7.15, 16.32], [2.87, 11.24, 16.32], [3.57, 7.15, 16.32], [0.7, 11.24, 16.32], [0.01, 10.22, 18.09], [2.87, 8.18, 18.09], [3.57, 10.22, 18.09], [0.7, 8.18, 18.09], [0.01, 7.15, 19.86], [2.87, 11.24, 19.86], [3.57, 7.15, 19.86], [0.7, 11.24, 19.86], [0.01, 10.22, 21.63], [2.87, 8.18, 21.63], [3.57, 10.22, 21.63], [0.7, 8.18, 21.63], [0.01, 7.15, 23.4], [2.87, 11.24, 23.4], [3.57, 7.15, 23.4], [0.7, 11.24, 23.4], [0.0, 10.19, 25.12], [2.85, 8.18, 25.13], [3.57, 10.2, 25.16], [0.69, 8.15, 25.24], [5.68, 7.15, 26.99], [2.85, 11.22, 26.88], [3.53, 7.18, 26.94], [0.7, 11.21, 26.96], [0.01, 10.2, 28.68], [2.79, 8.1, 28.7], [3.55, 10.07, 28.58], [0.65, 8.15, 28.88], [2.07, 2.62, 47.94], [0.98, 0.58, 48.55], [5.35, 0.58, 46.51], [3.94, 2.62, 46.45], [2.47, 2.62, 44.47], [1.06, 0.58, 44.48], [5.34, 0.58, 42.51], [3.93, 2.62, 42.51], [2.48, 2.62, 40.52], [1.07, 0.58, 40.52], [5.34, 0.58, 38.54], [3.93, 2.62, 38.54], [2.48, 2.62, 36.56], [1.07, 0.58, 36.56], [5.32, 0.56, 34.57], [3.99, 2.62, 34.72], [2.37, 2.63, 32.96], [1.07, 0.58, 32.53], [0.19, 1.44, 30.36], [3.99, 2.64, 31.2], [2.07, 6.71, 47.94], [0.98, 4.67, 48.55], [5.35, 4.67, 46.51], [3.94, 6.71, 46.45], [2.47, 6.71, 44.47], [1.06, 4.67, 44.48], [5.34, 4.66, 42.51], [3.93, 6.71, 42.51], [2.48, 6.71, 40.52], [1.07, 4.67, 40.52], [5.34, 4.66, 38.54], [3.93, 6.71, 38.54], [2.48, 6.71, 36.56], [1.07, 4.67, 36.56], [5.39, 4.68, 34.57], [3.98, 6.72, 34.64], [2.44, 6.67, 32.81], [1.08, 4.67, 32.57], [3.56, 4.54, 29.88], [3.9, 6.68, 30.81], [2.07, 10.8, 47.94], [0.98, 8.75, 48.55], [5.35, 8.76, 46.51], [3.94, 10.8, 46.45], [2.47, 10.8, 44.47], [1.06, 8.76, 44.48], [5.34, 8.75, 42.51], [3.93, 10.8, 42.51], [2.48, 10.8, 40.52], [1.07, 8.75, 40.52], [5.34, 8.75, 38.54], [3.93, 10.8, 38.54], [2.48, 10.8, 36.56], [1.07, 8.75, 36.56], [5.34, 8.77, 34.55], [3.91, 10.78, 34.48], [2.48, 10.8, 32.47], [1.09, 8.73, 32.48], [0.21, 7.87, 30.37], [3.64, 11.37, 30.31]], "relaxed_positions_A": [[5.6, 3.88, 7.7], [2.74, 2.25, 7.7], [3.57, 4.13, 7.45], [0.71, 2.0, 7.45], [0.01, 0.99, 9.2], [2.87, 5.14, 9.2], [3.57, 1.03, 9.24], [0.71, 5.1, 9.24], [0.0, 4.08, 11.04], [2.87, 2.05, 11.04], [3.56, 4.1, 11.0], [0.7, 2.03, 11.0], [0.01, 1.02, 12.78], [2.87, 5.11, 12.78], [3.57, 1.02, 12.78], [0.7, 5.11, 12.78], [0.01, 4.09, 14.55], [2.87, 2.04, 14.55], [3.57, 4.09, 14.55], [0.7, 2.04, 14.55], [0.01, 1.02, 16.32], [2.87, 5.11, 16.32], [3.57, 1.02, 16.32], [0.7, 5.11, 16.32], [0.01, 4.09, 18.09], [2.87, 2.04, 18.09], [3.57, 4.09, 18.09], [0.7, 2.04, 18.09], [0.01, 1.02, 19.86], [2.87, 5.11, 19.86], [3.57, 1.02, 19.86], [0.7, 5.11, 19.86], [0.01, 4.09, 21.63], [2.87, 2.04, 21.63], [3.57, 4.09, 21.63], [0.7, 2.04, 21.63], [0.01, 1.02, 23.4], [2.87, 5.11, 23.4], [3.57, 1.02, 23.4], [0.7, 5.11, 23.4], [0.02, 4.07, 25.16], [2.87, 2.03, 25.17], [3.59, 4.05, 25.1], [0.7, 2.01, 25.24], [5.73, 1.03, 27.03], [2.89, 5.16, 26.8], [3.56, 0.97, 26.96], [0.74, 5.15, 26.87], [0.22, 4.24, 28.79], [2.81, 2.06, 28.62], [3.7, 4.02, 28.36], [0.67, 1.97, 28.89], [5.6, 10.01, 7.7], [2.74, 8.38, 7.7], [3.57, 10.26, 7.45], [0.71, 8.13, 7.45], [0.01, 7.13, 9.2], [2.87, 11.27, 9.2], [3.57, 7.16, 9.24], [0.71, 11.23, 9.24], [0.0, 10.21, 11.04], [2.87, 8.19, 11.04], [3.56, 10.23, 11.0], [0.7, 8.16, 11.0], [0.01, 7.15, 12.78], [2.87, 11.24, 12.78], [3.57, 7.15, 12.78], [0.7, 11.24, 12.78], [0.01, 10.22, 14.55], [2.87, 8.18, 14.55], [3.57, 10.22, 14.55], [0.7, 8.18, 14.55], [0.01, 7.15, 16.32], [2.87, 11.24, 16.32], [3.57, 7.15, 16.32], [0.7, 11.24, 16.32], [0.01, 10.22, 18.09], [2.87, 8.18, 18.09], [3.57, 10.22, 18.09], [0.7, 8.18, 18.09], [0.01, 7.15, 19.86], [2.87, 11.24, 19.86], [3.57, 7.15, 19.86], [0.7, 11.24, 19.86], [0.01, 10.22, 21.63], [2.87, 8.18, 21.63], [3.57, 10.22, 21.63], [0.7, 8.18, 21.63], [0.01, 7.15, 23.4], [2.87, 11.24, 23.4], [3.57, 7.15, 23.4], [0.7, 11.24, 23.4], [0.02, 10.22, 25.17], [2.86, 8.19, 25.14], [3.58, 10.21, 25.16], [0.69, 8.18, 25.22], [5.73, 7.16, 27.0], [2.88, 11.21, 26.91], [3.56, 7.21, 26.93], [0.71, 11.22, 26.98], [0.09, 10.27, 28.79], [2.81, 8.12, 28.69], [3.62, 10.14, 28.74], [0.65, 8.16, 28.9], [1.95, 2.49, 48.07], [0.85, 0.45, 48.68], [5.22, 0.45, 46.64], [3.81, 2.5, 46.58], [2.34, 2.5, 44.6], [0.93, 0.45, 44.61], [5.22, 0.45, 42.64], [3.8, 2.49, 42.63], [2.35, 2.49, 40.65], [0.94, 0.45, 40.65], [5.22, 0.45, 38.67], [3.8, 2.49, 38.67], [2.35, 2.49, 36.68], [0.94, 0.45, 36.68], [5.17, 0.44, 34.69], [3.84, 2.49, 34.82], [2.29, 2.52, 33.0], [0.9, 0.5, 32.63], [0.17, 1.64, 30.34], [3.85, 2.59, 31.19], [1.95, 6.58, 48.07], [0.85, 4.54, 48.68], [5.22, 4.54, 46.64], [3.81, 6.58, 46.58], [2.34, 6.58, 44.6], [0.93, 4.54, 44.61], [5.22, 4.54, 42.64], [3.8, 6.58, 42.63], [2.35, 6.58, 40.65], [0.94, 4.54, 40.65], [5.22, 4.54, 38.67], [3.8, 6.58, 38.67], [2.35, 6.58, 36.68], [0.94, 4.54, 36.68], [5.27, 4.55, 34.7], [3.84, 6.58, 34.76], [2.33, 6.55, 32.89], [0.97, 4.56, 32.74], [3.51, 4.52, 29.82], [3.77, 6.65, 30.87], [1.95, 10.67, 48.07], [0.85, 8.63, 48.68], [5.22, 8.63, 46.64], [3.81, 10.67, 46.58], [2.34, 10.67, 44.6], [0.93, 8.63, 44.61], [5.22, 8.62, 42.64], [3.8, 10.67, 42.63], [2.35, 10.67, 40.65], [0.94, 8.63, 40.65], [5.22, 8.62, 38.67], [3.8, 10.67, 38.67], [2.35, 10.67, 36.68], [0.94, 8.63, 36.68], [5.19, 8.62, 34.68], [3.77, 10.66, 34.6], [2.24, 10.62, 32.63], [0.9, 8.56, 32.65], [0.16, 7.74, 30.35], [2.55, 11.24, 30.23]], "largest_force_eV_per_A": 0.124}, "notes_on_the_results": {"warnings": ["r²SCAN all but closes InN's gap, so its edges are less sure.", "In r²SCAN's narrower gaps the two crystals' bands overlap, so charge that passes between them may make the offsets too small.", "The joined cell has rearranged, moving an atom of Be in BeTe by 1.9 Å, and another search could end elsewhere.", "The crystals have begun to react or mix, and the values include that. These atoms have lost at least half of their shortest bonds to their own crystal, and are bonded to the other: 1 Te of BeTe (from Be to N)."]}, "run_times": ["structure search with the learned potential PET-MAD and D3 (164 atoms): 259 s on 16 vCPUs (AMD EPYC).", "r²SCAN+rVV10 potentials and edges of a bulk crystal in our DFT code, 2 runs (2 to 4 atoms): 4 s each on 16 vCPUs (AMD EPYC).", "HSE06 band edges of a bulk crystal in our DFT code, 2 runs (2 to 4 atoms): 6 s each on 16 vCPUs (AMD EPYC, Intel Xeon).", "r²SCAN+rVV10 relaxation of a slab in our DFT code, 3 runs (60 to 164 atoms): 83 to 1,489 s each on 16 vCPUs (Intel Xeon).", "r²SCAN+rVV10 single point of a slab in our DFT code, 3 runs (60 to 164 atoms): 37 to 473 s each on 16 vCPUs (Intel Xeon)."]}